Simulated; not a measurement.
{"material": "I4₁/amd TiO₂(112) on Pa-3 PtP₂(110)", "family": "junctions of semiconductors and insulators", "design": {"substrate": "PtP2", "film": "TiO2 I4_1/amd", "fit": 1}, "method": "One abrupt interface between two stoichiometric slabs in vacuum, at 0 K, with the film strained to the substrate. Indices are on the axes of each space group's standard setting. Each crystal was relaxed beforehand in r²SCAN+rVV10 in VASP. The learned potential PET-MAD ranked its faces and endings, and with D3 chose the arrangement, and but for magnetic metals and some other magnets set the film's thinning and inner displacements and each slab's far face, which DFT holds as they are. r²SCAN+rVV10 in our DFT code (PAW, 480 eV, dipole correction) relaxed up to 6 Å on each side of the interface, and the same atoms of each slab alone, for up to three pairs of endings. The values are those of the pair with the highest work of separation less the cost of its two cuts, which is the potential's less what the bare slabs gain in DFT. Band edges are those of the unstrained bulk crystals in HSE06, plus any spin–orbit shift from r²SCAN in VASP, lined up by the atoms' potentials in each slab's middle, and followed to the interface along any field there.", "check_against_measurements": {"summary": "The valence offsets were compared with published measurements on 103 pairs, whatever face was measured, and the conduction offsets on 40, many of them derived from measured gaps. They were 0.91 and 0.93 eV off (root mean square). Half of the valence offsets were within 0.38 eV, but 19 missed by over 1 eV, and the worst by 3.9 eV. Sorted afterwards, those with a face that is said to be made neutral by a partly filled plane, or with a warning of a field, did no better than predicting no change, and those with a gap of over 6 eV were about 1.2 eV off. The work and the dipole are unchecked. About a fifth of the library was added after this comparison: most of its magnets, ordered alloys and semimetals, every crystal of over 24 atoms, and those with Pr, Nd or a noble gas.", "properties": {"valence offset": {"bar": "missed, with a mean error in a change of 0.92 eV, against a bar of 0.35 and 1.76 for predicting no change", "least_change_taken_as_resolved": "0.95 eV"}, "conduction offset": {"bar": "missed, with a mean error in a change of 0.70 eV, against a bar of 0.35 and 1.42 for predicting no change", "least_change_taken_as_resolved": "0.95 eV"}}}, "known_limit": "Our DFT code often warns that a k-mesh, which is shifted off Γ, lacks the crystal's symmetry. For 107 bulk crystals with that warning, the HSE06 gaps were within 0.1 eV of VASP's. Its effect on the slabs is untested.", "warnings": ["Nothing tests how far the two crystals would react in time, or whether this interface could be grown. Other faces, endings or oxygen contents can give very different values."], "caution": "Some of these results are doubtful; see the notes after them.", "substrate": {"formula": "PtP2", "space_group": "Pa-3", "lattice_lengths_A": [5.713, 5.713, 5.713], "face": "(110)", "cells_in_the_ending": 1, "outer_planes_before_relaxing": "P, Pt₂P₂ at 0.9 Å, P₂ at 1.9 Å, Pt₂P₂ at 2.9 Å (the cut goes through a plane of P₂, and leaves it partly filled, with P)", "on_the_relaxed_bare_face": "each element's outermost atom lies at a depth of 0.0 Å for P and 1.0 Å for Pt", "hse06_gap_eV": 1.76, "r2scan_rvv10_gap_without_spin_orbit_coupling_eV": 1.41, "spin_orbit_coupling_included": true, "bare_ionisation_energy_eV": 5.85, "bare_electron_affinity_eV": 4.09}, "film": {"formula": "TiO2", "space_group": "I4_1/amd", "lattice_lengths_A": [3.785, 3.785, 9.516], "face": "(112)", "cells_in_the_ending": 1, "outer_planes_before_relaxing": "O₂, Ti₂ at 1.0 Å, O₂ at 1.9 Å, O₂ at 2.3 Å", "on_the_relaxed_bare_face": "each element's outermost atom lies at a depth of 0.0 Å for O and 0.9 Å for Ti", "note": "The lattice lengths are the unstrained crystal's, and the bare levels the strained film's.", "hse06_gap_eV": 3.59, "r2scan_rvv10_gap_without_spin_orbit_coupling_eV": 2.48, "spin_orbit_coupling_included": false, "bare_ionisation_energy_eV": 8.73, "bare_electron_affinity_eV": 5.14}, "fit": "3 cells of TiO₂(112) on 2 of PtP₂(110), with [11-1] along [001], in 92.3 Å² and 276 atoms; the film is strained by +4.6% and +0.6% in the plane and −2.8% along its normal", "values": {"valence_offset_eV": -2.66, "conduction_offset_eV": -0.82, "work_of_separation_J_per_m2": 0.75, "shortest_distance_across_A": 1.64, "interface_dipole_eV": 0.22, "alignment": "staggered (type II), with the lower conduction edge in TiO₂ and the higher valence edge in PtP₂"}, "standard_errors": {}, "definitions": {"valence_offset_eV": "The film's valence edge less the substrate's.", "conduction_offset_eV": "The film's conduction edge less the substrate's.", "work_of_separation_J_per_m2": "The energy to part the interface into two relaxed slabs, with the film still strained.", "shortest_distance_across_A": "The shortest distance between an atom of the substrate and one of the film.", "interface_dipole_eV": "How far joining raises the film's levels against the substrate's, from where a common vacuum level puts them."}, "search": ["the learned potential PET-MAD, with D3's dispersion, relaxed 32 placings, and has a work of separation of 0.86 J/m² for this one", "PtP₂ ends, before relaxing and in one cell of its face, in P, Pt₂P₂ at 0.9 Å, P₂ at 1.9 Å, Pt₂P₂ at 2.9 Å (the cut goes through a plane of P₂, and leaves it partly filled, with P)", "TiO₂ ends, before relaxing and in one cell of its face, in O₂, Ti₂ at 1.0 Å, O₂ at 1.9 Å, O₂ at 2.3 Å"], "other_endings": [], "bonding": "shortest distance across 1.64 Å (O–P, the film's atom first); contacts within 1.17 times their covalent radii and 0.7 Å of both atoms' shortest: O–P 1.1 per nm² at 1.64 Å, O–Pt 3.2 per nm² at 2.14–2.34 Å, Ti–P 3.2 per nm² at 2.54–2.64 Å, Ti–Pt 1.1 per nm² at 3.26 Å", "structure": {"cell_A": [[5.713, 0.0, 0.0], [0.0, 16.158, 0.0], [0.0, 0.0, 53.76]], "symbols": "P Pt Pt P P P P Pt Pt P P P P Pt Pt P P P P Pt Pt P P P P Pt Pt P P P P Pt Pt P P P P Pt Pt P P P P Pt Pt P P P P Pt Pt P P P P Pt Pt P P P P Pt Pt P P P P Pt Pt P P P P Pt Pt P P P P Pt Pt P P P P Pt Pt P P P P Pt Pt P P P P Pt Pt P P P P Pt Pt P P P P Pt Pt P P P P Pt Pt P P P P Pt Pt P P P P Pt Pt P P P O O Ti Ti O O O O Ti Ti O O O O Ti Ti O O O O Ti Ti O O O O Ti Ti O O O O Ti Ti O O O O Ti Ti O O O O Ti Ti O O O O Ti Ti O O O O Ti Ti O O O O Ti Ti O O O O Ti Ti O O O O Ti Ti O O O O Ti Ti O O O O Ti Ti O O O O Ti Ti O O O O Ti Ti O O O O Ti Ti O O O O Ti Ti O O O O Ti Ti O O O O Ti Ti O O O O Ti Ti O O O O Ti Ti O O O O Ti Ti O O", "substrate_atoms": 132, "positions_from_the_learned_potential_A": [[3.56, 0.91, 6.7], [0.05, 3.97, 7.7], [5.61, 0.21, 7.67], [2.21, 4.77, 7.42], [3.59, 3.02, 7.65], [2.2, 0.08, 8.31], [5.08, 6.11, 8.48], [2.84, 2.01, 9.68], [2.87, 6.04, 9.43], [5.06, 1.16, 9.66], [0.66, 2.87, 9.59], [0.62, 6.07, 10.32], [3.48, 4.07, 10.67], [5.71, 16.13, 11.57], [5.71, 4.06, 11.55], [2.22, 0.84, 11.61], [3.48, 7.16, 11.53], [2.23, 4.04, 12.45], [5.08, 2.02, 12.69], [2.86, 6.06, 13.58], [2.86, 2.02, 13.58], [5.08, 5.17, 13.58], [0.63, 6.95, 13.58], [0.63, 2.02, 14.47], [3.48, 0.0, 14.71], [0.0, 4.04, 15.6], [0.0, 0.0, 15.6], [2.23, 4.93, 15.6], [3.48, 3.15, 15.6], [2.23, 0.0, 16.49], [5.08, 6.06, 16.73], [2.86, 2.02, 17.62], [2.86, 6.06, 17.62], [5.08, 1.13, 17.62], [0.63, 2.91, 17.62], [0.63, 6.06, 18.51], [3.48, 4.04, 18.75], [0.0, 0.0, 19.64], [0.0, 4.04, 19.64], [2.23, 0.89, 19.64], [3.48, 7.19, 19.64], [2.23, 4.04, 20.53], [5.08, 2.02, 20.77], [2.86, 6.06, 21.66], [2.86, 2.02, 21.66], [5.08, 5.17, 21.66], [0.63, 6.95, 21.66], [0.63, 2.02, 22.55], [3.48, 0.0, 22.79], [5.71, 4.03, 23.74], [5.71, 0.01, 23.72], [2.23, 4.93, 23.74], [3.48, 3.14, 23.75], [2.24, 16.15, 24.62], [5.08, 6.07, 24.84], [2.84, 2.01, 25.83], [2.85, 6.11, 25.76], [5.07, 1.12, 25.8], [0.62, 2.91, 25.85], [0.63, 6.17, 26.6], [3.47, 4.06, 27.01], [5.69, 16.0, 27.66], [0.01, 4.21, 27.71], [2.23, 0.66, 27.85], [3.55, 7.47, 27.78], [2.09, 4.35, 28.71], [3.56, 8.99, 6.7], [0.05, 12.05, 7.7], [5.61, 8.29, 7.67], [2.21, 12.85, 7.42], [3.59, 11.1, 7.65], [2.2, 8.16, 8.31], [5.08, 14.19, 8.48], [2.84, 10.09, 9.68], [2.87, 14.12, 9.43], [5.06, 9.24, 9.66], [0.66, 10.95, 9.59], [0.62, 14.15, 10.32], [3.48, 12.15, 10.67], [5.71, 8.06, 11.57], [5.71, 12.14, 11.55], [2.22, 8.92, 11.61], [3.48, 15.24, 11.53], [2.23, 12.12, 12.45], [5.08, 10.1, 12.69], [2.86, 14.14, 13.58], [2.86, 10.1, 13.58], [5.08, 13.25, 13.58], [0.63, 15.03, 13.58], [0.63, 10.1, 14.47], [3.48, 8.08, 14.71], [0.0, 12.12, 15.6], [0.0, 8.08, 15.6], [2.23, 13.01, 15.6], [3.48, 11.23, 15.6], [2.23, 8.08, 16.49], [5.08, 14.14, 16.73], [2.86, 10.1, 17.62], [2.86, 14.14, 17.62], [5.08, 9.21, 17.62], [0.63, 10.99, 17.62], [0.63, 14.14, 18.51], [3.48, 12.12, 18.75], [0.0, 8.08, 19.64], [0.0, 12.12, 19.64], [2.23, 8.97, 19.64], [3.48, 15.27, 19.64], [2.23, 12.12, 20.53], [5.08, 10.1, 20.77], [2.86, 14.14, 21.66], [2.86, 10.1, 21.66], [5.08, 13.25, 21.66], [0.63, 15.03, 21.66], [0.63, 10.1, 22.55], [3.48, 8.08, 22.79], [0.0, 12.14, 23.63], [5.71, 8.06, 23.65], [2.23, 13.02, 23.65], [3.51, 11.29, 23.57], [2.22, 8.05, 24.52], [5.08, 14.11, 24.84], [2.88, 10.1, 25.46], [2.84, 14.07, 25.72], [5.08, 9.25, 25.59], [0.64, 10.97, 25.54], [0.63, 14.04, 26.65], [3.47, 11.98, 26.78], [0.06, 8.28, 27.51], [5.71, 11.83, 27.54], [2.21, 9.16, 27.42], [3.54, 15.11, 27.73], [2.14, 11.18, 28.36], [5.32, 3.98, 47.06], [2.47, 5.19, 47.06], [1.15, 4.19, 46.1], [4.0, 4.98, 46.1], [0.26, 5.41, 45.18], [3.11, 3.76, 45.17], [3.8, 1.14, 44.84], [0.95, 2.64, 44.84], [5.53, 1.35, 43.88], [2.68, 2.43, 43.88], [4.48, 2.63, 42.98], [1.62, 1.15, 42.98], [2.37, 3.83, 42.53], [5.23, 5.33, 42.53], [4.15, 3.95, 41.63], [1.29, 5.21, 41.64], [3.08, 5.32, 40.73], [0.22, 3.86, 40.72], [0.99, 1.15, 40.27], [3.85, 2.61, 40.29], [2.78, 1.26, 39.37], [5.63, 2.51, 39.37], [1.71, 2.62, 38.47], [4.56, 1.17, 38.45], [5.33, 3.85, 38.01], [2.48, 5.3, 38.02], [1.4, 3.95, 37.1], [4.26, 5.21, 37.1], [0.34, 5.32, 36.2], [3.18, 3.86, 36.18], [3.96, 1.15, 35.74], [1.11, 2.61, 35.75], [0.03, 1.26, 34.83], [2.89, 2.51, 34.84], [4.7, 2.63, 33.93], [1.83, 1.18, 33.86], [2.6, 3.8, 33.49], [5.41, 5.33, 33.46], [4.42, 3.99, 32.57], [1.57, 5.12, 32.66], [3.23, 5.14, 31.61], [0.45, 3.9, 31.61], [1.3, 1.19, 31.06], [4.22, 2.57, 31.22], [3.22, 1.35, 30.24], [0.26, 2.47, 30.31], [2.12, 3.0, 29.63], [4.86, 1.28, 29.27], [5.32, 9.37, 47.06], [2.47, 10.57, 47.06], [1.15, 9.57, 46.1], [4.0, 10.36, 46.1], [0.26, 10.8, 45.18], [3.11, 9.15, 45.17], [3.8, 6.52, 44.84], [0.95, 8.03, 44.84], [5.53, 6.74, 43.88], [2.68, 7.81, 43.88], [4.48, 8.02, 42.98], [1.62, 6.54, 42.98], [2.37, 9.21, 42.53], [5.23, 10.72, 42.53], [4.15, 9.34, 41.63], [1.29, 10.59, 41.64], [3.08, 10.7, 40.73], [0.22, 9.25, 40.72], [0.99, 6.54, 40.27], [3.85, 8.0, 40.29], [2.78, 6.65, 39.37], [5.63, 7.9, 39.37], [1.71, 8.01, 38.47], [4.56, 6.55, 38.45], [5.33, 9.23, 38.01], [2.48, 10.69, 38.02], [1.4, 9.34, 37.1], [4.26, 10.59, 37.1], [0.34, 10.7, 36.2], [3.18, 9.25, 36.18], [3.96, 6.54, 35.74], [1.11, 8.0, 35.75], [0.03, 6.65, 34.83], [2.89, 7.9, 34.84], [4.64, 8.0, 33.86], [1.83, 6.46, 34.02], [2.5, 9.18, 33.44], [5.37, 10.72, 33.46], [4.32, 9.38, 32.5], [1.44, 10.48, 32.61], [3.23, 10.67, 31.61], [0.3, 9.2, 31.63], [1.36, 6.57, 31.45], [3.84, 8.03, 31.07], [2.99, 6.59, 30.22], [0.02, 7.45, 30.59], [1.19, 7.74, 29.31], [4.76, 6.04, 29.85], [5.32, 14.75, 47.06], [2.47, 15.96, 47.06], [1.15, 14.96, 46.1], [4.0, 15.75, 46.1], [0.26, 0.02, 45.18], [3.11, 14.53, 45.17], [3.8, 11.91, 44.84], [0.95, 13.42, 44.84], [5.53, 12.12, 43.88], [2.68, 13.2, 43.88], [4.48, 13.4, 42.98], [1.62, 11.93, 42.98], [2.37, 14.6, 42.53], [5.23, 16.11, 42.53], [4.15, 14.73, 41.63], [1.29, 15.98, 41.64], [3.08, 16.09, 40.73], [0.22, 14.63, 40.72], [0.99, 11.92, 40.27], [3.85, 13.38, 40.29], [2.78, 12.03, 39.37], [5.63, 13.29, 39.37], [1.71, 13.4, 38.47], [4.56, 11.94, 38.45], [5.33, 14.62, 38.01], [2.48, 16.08, 38.02], [1.4, 14.73, 37.1], [4.26, 15.98, 37.1], [0.34, 16.09, 36.2], [3.18, 14.63, 36.18], [3.96, 11.92, 35.74], [1.11, 13.38, 35.75], [0.03, 12.03, 34.83], [2.89, 13.29, 34.84], [4.69, 13.5, 34.02], [1.81, 11.89, 33.94], [2.56, 14.66, 33.43], [5.46, 16.15, 33.45], [4.39, 14.81, 32.64], [1.57, 16.01, 32.52], [3.32, 16.08, 31.51], [0.39, 14.81, 31.58], [1.18, 11.93, 31.35], [4.17, 13.35, 31.48], [3.07, 12.27, 30.48], [0.31, 13.23, 30.48], [1.95, 13.56, 29.71], [4.79, 12.29, 29.43]], "relaxed_positions_A": [[3.56, 0.91, 6.7], [0.05, 3.97, 7.7], [5.61, 0.21, 7.67], [2.21, 4.77, 7.42], [3.59, 3.02, 7.65], [2.2, 0.08, 8.31], [5.08, 6.11, 8.48], [2.84, 2.01, 9.68], [2.87, 6.04, 9.43], [5.06, 1.16, 9.66], [0.66, 2.87, 9.59], [0.62, 6.07, 10.32], [3.48, 4.07, 10.67], [5.71, 16.13, 11.57], [5.71, 4.06, 11.55], [2.22, 0.84, 11.61], [3.48, 7.16, 11.53], [2.23, 4.04, 12.45], [5.08, 2.02, 12.69], [2.86, 6.06, 13.58], [2.86, 2.02, 13.58], [5.08, 5.17, 13.58], [0.63, 6.95, 13.58], [0.63, 2.02, 14.47], [3.48, 0.0, 14.71], [0.0, 4.04, 15.6], [0.0, 0.0, 15.6], [2.23, 4.93, 15.6], [3.48, 3.15, 15.6], [2.23, 0.0, 16.49], [5.08, 6.06, 16.73], [2.86, 2.02, 17.62], [2.86, 6.06, 17.62], [5.08, 1.13, 17.62], [0.63, 2.91, 17.62], [0.63, 6.06, 18.51], [3.48, 4.04, 18.75], [0.0, 0.0, 19.64], [0.0, 4.04, 19.64], [2.23, 0.89, 19.64], [3.48, 7.19, 19.64], [2.23, 4.04, 20.53], [5.08, 2.02, 20.77], [2.86, 6.06, 21.66], [2.86, 2.02, 21.66], [5.08, 5.17, 21.66], [0.63, 6.95, 21.66], [0.63, 2.02, 22.55], [3.48, 0.0, 22.79], [5.7, 4.04, 23.74], [5.72, -0.0, 23.71], [2.22, 4.94, 23.74], [3.47, 3.14, 23.75], [2.25, 16.14, 24.62], [5.07, 6.09, 24.86], [2.84, 2.0, 25.83], [2.83, 6.14, 25.76], [5.07, 1.1, 25.8], [0.61, 2.87, 25.85], [0.63, 6.22, 26.65], [3.46, 4.06, 26.97], [5.74, 16.03, 27.65], [0.02, 4.21, 27.64], [2.3, 0.69, 27.86], [3.52, 7.45, 27.81], [2.12, 4.36, 28.71], [3.56, 8.99, 6.7], [0.05, 12.05, 7.7], [5.61, 8.29, 7.67], [2.21, 12.85, 7.42], [3.59, 11.1, 7.65], [2.2, 8.16, 8.31], [5.08, 14.19, 8.48], [2.84, 10.09, 9.68], [2.87, 14.12, 9.43], [5.06, 9.24, 9.66], [0.66, 10.95, 9.59], [0.62, 14.15, 10.32], [3.48, 12.15, 10.67], [5.71, 8.06, 11.57], [5.71, 12.14, 11.55], [2.22, 8.92, 11.61], [3.48, 15.24, 11.53], [2.23, 12.12, 12.45], [5.08, 10.1, 12.69], [2.86, 14.14, 13.58], [2.86, 10.1, 13.58], [5.08, 13.25, 13.58], [0.63, 15.03, 13.58], [0.63, 10.1, 14.47], [3.48, 8.08, 14.71], [0.0, 12.12, 15.6], [0.0, 8.08, 15.6], [2.23, 13.01, 15.6], [3.48, 11.23, 15.6], [2.23, 8.08, 16.49], [5.08, 14.14, 16.73], [2.86, 10.1, 17.62], [2.86, 14.14, 17.62], [5.08, 9.21, 17.62], [0.63, 10.99, 17.62], [0.63, 14.14, 18.51], [3.48, 12.12, 18.75], [0.0, 8.08, 19.64], [0.0, 12.12, 19.64], [2.23, 8.97, 19.64], [3.48, 15.27, 19.64], [2.23, 12.12, 20.53], [5.08, 10.1, 20.77], [2.86, 14.14, 21.66], [2.86, 10.1, 21.66], [5.08, 13.25, 21.66], [0.63, 15.03, 21.66], [0.63, 10.1, 22.55], [3.48, 8.08, 22.79], [0.0, 12.15, 23.64], [5.7, 8.06, 23.65], [2.23, 13.03, 23.67], [3.5, 11.28, 23.58], [2.21, 8.06, 24.52], [5.11, 14.12, 24.87], [2.86, 10.11, 25.48], [2.87, 14.08, 25.73], [5.05, 9.25, 25.58], [0.63, 10.98, 25.56], [0.67, 14.08, 26.69], [3.48, 11.99, 26.79], [0.01, 8.35, 27.52], [5.69, 11.79, 27.57], [2.2, 9.16, 27.46], [3.6, 15.13, 27.76], [2.15, 11.18, 28.39], [5.3, 3.97, 47.09], [2.44, 5.17, 47.09], [1.13, 4.18, 46.14], [3.98, 4.97, 46.14], [0.24, 5.4, 45.21], [3.09, 3.75, 45.21], [3.78, 1.12, 44.87], [0.93, 2.63, 44.87], [5.51, 1.34, 43.91], [2.66, 2.41, 43.92], [4.46, 2.62, 43.02], [1.6, 1.14, 43.01], [2.35, 3.81, 42.56], [5.21, 5.32, 42.57], [4.13, 3.94, 41.67], [1.27, 5.2, 41.67], [3.06, 5.3, 40.77], [0.2, 3.85, 40.75], [0.97, 1.14, 40.31], [3.83, 2.6, 40.32], [2.75, 1.25, 39.4], [5.61, 2.5, 39.41], [1.69, 2.61, 38.5], [4.54, 1.16, 38.49], [5.31, 3.83, 38.04], [2.46, 5.29, 38.06], [1.38, 3.94, 37.14], [4.24, 5.2, 37.14], [0.31, 5.3, 36.24], [3.16, 3.85, 36.22], [3.93, 1.14, 35.78], [1.08, 2.6, 35.79], [0.01, 1.25, 34.87], [2.87, 2.5, 34.87], [4.68, 2.6, 33.97], [1.82, 1.17, 33.91], [2.6, 3.81, 33.55], [5.42, 5.32, 33.5], [4.42, 3.95, 32.59], [1.57, 5.13, 32.68], [3.25, 5.09, 31.64], [0.46, 3.9, 31.65], [1.31, 1.19, 31.14], [4.22, 2.57, 31.24], [3.24, 1.31, 30.23], [0.28, 2.44, 30.37], [2.09, 3.01, 29.63], [4.9, 1.31, 29.3], [5.3, 9.35, 47.09], [2.44, 10.56, 47.09], [1.13, 9.56, 46.14], [3.98, 10.35, 46.14], [0.24, 10.78, 45.21], [3.09, 9.13, 45.21], [3.78, 6.51, 44.87], [0.93, 8.02, 44.87], [5.51, 6.72, 43.91], [2.66, 7.8, 43.92], [4.46, 8.01, 43.02], [1.6, 6.53, 43.01], [2.35, 9.2, 42.56], [5.21, 10.71, 42.57], [4.13, 9.33, 41.67], [1.27, 10.58, 41.67], [3.06, 10.69, 40.77], [0.2, 9.24, 40.75], [0.97, 6.53, 40.31], [3.83, 7.98, 40.32], [2.75, 6.63, 39.4], [5.61, 7.89, 39.41], [1.69, 8.0, 38.5], [4.54, 6.54, 38.49], [5.31, 9.22, 38.04], [2.46, 10.68, 38.06], [1.38, 9.33, 37.14], [4.24, 10.58, 37.14], [0.31, 10.69, 36.24], [3.16, 9.24, 36.22], [3.93, 6.53, 35.78], [1.08, 7.98, 35.79], [0.01, 6.63, 34.87], [2.87, 7.89, 34.87], [4.62, 7.98, 33.91], [1.82, 6.47, 34.05], [2.51, 9.2, 33.51], [5.35, 10.72, 33.5], [4.31, 9.37, 32.55], [1.45, 10.49, 32.64], [3.21, 10.65, 31.65], [0.33, 9.19, 31.73], [1.43, 6.56, 31.45], [3.87, 8.04, 31.11], [3.11, 6.55, 30.26], [0.08, 7.49, 30.66], [1.11, 7.9, 29.34], [4.83, 6.03, 29.93], [5.3, 14.74, 47.09], [2.44, 15.95, 47.09], [1.13, 14.95, 46.14], [3.98, 15.74, 46.14], [0.24, 0.01, 45.21], [3.09, 14.52, 45.21], [3.78, 11.9, 44.87], [0.93, 13.4, 44.87], [5.51, 12.11, 43.91], [2.66, 13.19, 43.92], [4.46, 13.39, 43.02], [1.6, 11.91, 43.01], [2.35, 14.59, 42.56], [5.21, 16.09, 42.57], [4.13, 14.71, 41.67], [1.27, 15.97, 41.67], [3.06, 16.08, 40.77], [0.2, 14.62, 40.75], [0.97, 11.91, 40.31], [3.83, 13.37, 40.32], [2.75, 12.02, 39.4], [5.61, 13.27, 39.41], [1.69, 13.38, 38.5], [4.54, 11.93, 38.49], [5.31, 14.6, 38.04], [2.46, 16.06, 38.06], [1.38, 14.71, 37.14], [4.24, 15.97, 37.14], [0.31, 16.08, 36.24], [3.16, 14.62, 36.22], [3.93, 11.91, 35.78], [1.08, 13.37, 35.79], [0.01, 12.02, 34.87], [2.87, 13.27, 34.87], [4.67, 13.47, 34.06], [1.79, 11.89, 33.98], [2.56, 14.65, 33.47], [5.47, 16.12, 33.5], [4.39, 14.79, 32.65], [1.57, 15.99, 32.56], [3.33, 16.04, 31.54], [0.39, 14.8, 31.6], [1.17, 11.92, 31.36], [4.18, 13.32, 31.51], [3.04, 12.26, 30.5], [0.29, 13.22, 30.48], [1.97, 13.56, 29.75], [4.77, 12.27, 29.45]], "largest_force_eV_per_A": 0.07}, "notes_on_the_results": {"warnings": ["Alone, the slab of PtP₂ has states deep in its gap, as a face that isn't fully reconstructed does. Its bare levels, the dipole and the work may therefore be far from a real surface's, and so may the line-up where the crystals hardly bond.", "The crystals have begun to react or mix, and the values include that. These atoms have lost at least half of their shortest bonds to their own crystal, and are bonded to the other: 1 O of TiO₂ (from Ti to Pt)."]}, "run_times": ["structure search with the learned potential PET-MAD and D3 (276 atoms): 827 s on 16 vCPUs (AMD EPYC).", "r²SCAN+rVV10 potentials and edges of a bulk crystal in our DFT code, 2 runs (6 to 12 atoms): 4 to 7 s each on 16 vCPUs (AMD EPYC, Intel Xeon).", "HSE06 band edges of a bulk crystal in our DFT code, 2 runs (6 to 12 atoms): 7 to 8 s each on 16 vCPUs (AMD EPYC).", "r²SCAN+rVV10 relaxation of a slab in our DFT code, 3 runs (132 to 276 atoms): 202 to 2,612 s each on 16 vCPUs (AMD EPYC).", "r²SCAN+rVV10 single point of a slab in our DFT code, 3 runs (132 to 276 atoms): 92 to 568 s each on 16 vCPUs (AMD EPYC)."]}